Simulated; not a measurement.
{"material": "P-3m1 CaZn₂As₂(0001) on P6₃/mmc MoS₂(0001)", "family": "junctions of semiconductors and insulators", "design": {"substrate": "MoS2", "film": "CaZn2As2", "fit": 1}, "method": "One abrupt interface between two stoichiometric slabs in vacuum, at 0 K, with the film strained to the substrate. Indices are on the axes of each space group's standard setting. Each crystal was relaxed beforehand in r²SCAN+rVV10 in VASP. The learned potential PET-MAD ranked its faces and endings, and with D3 chose the arrangement, and but for magnetic metals and some other magnets set the film's thinning and inner displacements and each slab's far face, which DFT holds as they are. r²SCAN+rVV10 in our DFT code (PAW, 480 eV, dipole correction) relaxed up to 6 Å on each side of the interface, and the same atoms of each slab alone, for up to three pairs of endings. The values are those of the pair with the highest work of separation less the cost of its two cuts, which is the potential's less what the bare slabs gain in DFT. Band edges are those of the unstrained bulk crystals in HSE06, plus any spin–orbit shift from r²SCAN in VASP, lined up by the atoms' potentials in each slab's middle, and followed to the interface along any field there.", "check_against_measurements": {"summary": "The valence offsets were compared with published measurements on 103 pairs, whatever face was measured, and the conduction offsets on 40, many of them derived from measured gaps. They were 0.91 and 0.93 eV off (root mean square). Half of the valence offsets were within 0.38 eV, but 19 missed by over 1 eV, and the worst by 3.9 eV. Sorted afterwards, those with a face that is said to be made neutral by a partly filled plane, or with a warning of a field, did no better than predicting no change, and those with a gap of over 6 eV were about 1.2 eV off. The work and the dipole are unchecked. About a fifth of the library was added after this comparison: most of its magnets, ordered alloys and semimetals, every crystal of over 24 atoms, and those with Pr, Nd or a noble gas.", "properties": {"valence offset": {"bar": "missed, with a mean error in a change of 0.92 eV, against a bar of 0.35 and 1.76 for predicting no change", "least_change_taken_as_resolved": "0.95 eV"}, "conduction offset": {"bar": "missed, with a mean error in a change of 0.70 eV, against a bar of 0.35 and 1.42 for predicting no change", "least_change_taken_as_resolved": "0.95 eV"}}}, "warnings": ["Nothing tests how far the two crystals would react in time, or whether this interface could be grown. Other faces, endings or oxygen contents can give very different values."], "substrate": {"formula": "MoS2", "space_group": "P6_3/mmc", "lattice_lengths_A": [3.175, 3.175, 12.402], "face": "(0001)", "cells_in_the_ending": 1, "outer_planes_before_relaxing": "S, Mo at 1.6 Å", "on_the_relaxed_bare_face": "each element's outermost atom lies at a depth of 0.0 Å for S and 1.6 Å for Mo", "hse06_gap_eV": 1.45, "r2scan_rvv10_gap_without_spin_orbit_coupling_eV": 1.01, "spin_orbit_coupling_included": true, "bare_ionisation_energy_eV": 5.73, "bare_electron_affinity_eV": 4.29}, "film": {"formula": "CaZn2As2", "space_group": "P-3m1", "lattice_lengths_A": [4.134, 4.134, 6.963], "face": "(0001)", "cells_in_the_ending": 1, "outer_planes_before_relaxing": "Zn, As at 0.8 Å, Ca at 2.6 Å", "on_the_relaxed_bare_face": "each element's outermost atom lies at a depth of 0.0 Å for Zn, 0.3 Å for As and 2.3 Å for Ca", "note": "The lattice lengths are the unstrained crystal's, and the bare levels the strained film's.", "hse06_gap_eV": 1.21, "r2scan_rvv10_gap_without_spin_orbit_coupling_eV": 0.89, "spin_orbit_coupling_included": true, "bare_ionisation_energy_eV": 4.64, "bare_electron_affinity_eV": 3.42}, "fit": "4 cells of CaZn₂As₂(0001) on 7 of MoS₂(0001), with [2-1-10] along [5-4-10], in 61.1 Å² and 164 atoms; the film is strained by +1.6% and +1.6% in the plane and −0.8% along its normal", "values": {"valence_offset_eV": 1.15, "conduction_offset_eV": 0.91, "work_of_separation_J_per_m2": 0.38, "shortest_distance_across_A": 2.76, "interface_dipole_eV": 0.05, "alignment": "staggered (type II), with the lower conduction edge in MoS₂ and the higher valence edge in CaZn₂As₂"}, "standard_errors": {}, "definitions": {"valence_offset_eV": "The film's valence edge less the substrate's.", "conduction_offset_eV": "The film's conduction edge less the substrate's.", "work_of_separation_J_per_m2": "The energy to part the interface into two relaxed slabs, with the film still strained.", "shortest_distance_across_A": "The shortest distance between an atom of the substrate and one of the film.", "interface_dipole_eV": "How far joining raises the film's levels against the substrate's, from where a common vacuum level puts them."}, "search": ["the learned potential PET-MAD, with D3's dispersion, relaxed 32 placings, and has a work of separation of 0.50 J/m² for this one", "MoS₂ ends, before relaxing and in one cell of its face, in S, Mo at 1.6 Å", "CaZn₂As₂ ends, before relaxing and in one cell of its face, in Zn, As at 0.8 Å, Ca at 2.6 Å"], "other_endings": [], "bonding": "shortest distance across 2.76 Å (Zn–S, the film's atom first); contacts within 1.17 times their covalent radii and 0.7 Å of both atoms' shortest: none", "structure": {"cell_A": [[-1.587, 8.248, 0.0], [-6.35, -5.499, 0.0], [0.0, 0.0, 64.0]], "symbols": "S Mo S S Mo S S Mo S S Mo S S Mo S S Mo S S Mo S S Mo S S Mo S S Mo S S Mo S S Mo S S Mo S S Mo S S Mo S S Mo S S Mo S S Mo S S Mo S S Mo S S Mo S S Mo S S Mo S S Mo S S Mo S S Mo S S Mo S S Mo S Zn As Ca As Zn Zn As Ca As Zn Zn As Ca As Zn Zn As Ca As Zn Zn As Ca As Zn Zn As Ca As Zn Zn As Ca As Zn Zn As Ca As Zn Zn As Ca As Zn Zn As Ca As Zn Zn As Ca As Zn Zn As Ca As Zn Zn As Ca As Zn Zn As Ca As Zn Zn As Ca As Zn Zn As Ca As Zn", "substrate_atoms": 84, "positions_from_the_learned_potential_A": [[-3.18, -1.83, 7.09], [-4.76, -0.92, 8.64], [-3.18, -1.83, 10.2], [-4.76, -0.92, 13.25], [-3.17, -1.83, 14.81], [-4.76, -0.92, 16.36], [-3.17, -1.83, 19.45], [-4.76, -0.92, 21.01], [-3.17, -1.83, 22.56], [-4.76, -0.93, 25.57], [-3.16, -1.84, 27.13], [-4.74, -0.9, 28.67], [-4.76, 0.92, 7.09], [-6.35, 1.83, 8.64], [-4.76, 0.92, 10.2], [-6.35, 1.83, 13.25], [-4.76, 0.92, 14.81], [-6.35, 1.83, 16.36], [-4.76, 0.92, 19.45], [-6.35, 1.83, 21.01], [-4.76, 0.92, 22.56], [-6.35, 1.84, 25.57], [-4.76, 0.91, 27.11], [-6.34, 1.81, 28.67], [-1.59, 0.92, 7.09], [-3.18, 1.83, 8.64], [-1.59, 0.92, 10.2], [-3.17, 1.83, 13.25], [-1.59, 0.92, 14.81], [-3.17, 1.83, 16.36], [-1.59, 0.92, 19.45], [-3.17, 1.83, 21.01], [-1.59, 0.92, 22.56], [-3.16, 1.83, 25.57], [-1.59, 0.92, 27.15], [-3.19, 1.84, 28.67], [-3.18, 3.67, 7.09], [-4.76, 4.58, 8.64], [-3.18, 3.67, 10.2], [-4.76, 4.58, 13.25], [-3.17, 3.67, 14.81], [-4.76, 4.58, 16.36], [-3.17, 3.67, 19.45], [-4.76, 4.58, 21.01], [-3.17, 3.67, 22.56], [-4.76, 4.58, 25.57], [-3.17, 3.67, 27.13], [-4.76, 4.58, 28.69], [-6.35, 3.67, 7.09], [-6.35, -3.67, 8.64], [-6.35, 3.67, 10.2], [-6.35, -3.67, 13.25], [-6.35, 3.67, 14.81], [-6.35, -3.67, 16.36], [-6.35, 3.67, 19.45], [-6.35, -3.67, 21.01], [-6.35, 3.67, 22.56], [-6.34, -3.67, 25.59], [-6.34, 3.66, 27.14], [-6.34, -3.67, 28.71], [-6.35, -1.83, 7.09], [-1.59, 4.58, 8.64], [-6.35, -1.83, 10.2], [-1.59, 4.58, 13.25], [-6.35, -1.83, 14.81], [-1.59, 4.58, 16.36], [-6.35, -1.83, 19.45], [-1.59, 4.58, 21.01], [-6.35, -1.83, 22.56], [-1.57, 4.58, 25.57], [-6.34, -1.83, 27.14], [-1.58, 4.58, 28.69], [-1.59, 6.42, 7.09], [-1.59, -0.92, 8.64], [-1.59, 6.42, 10.2], [-1.59, -0.92, 13.25], [-1.59, 6.42, 14.81], [-1.59, -0.92, 16.36], [-1.59, 6.42, 19.45], [-1.59, -0.92, 21.01], [-1.59, 6.42, 22.56], [-1.58, -0.91, 25.57], [-1.59, 6.41, 27.13], [-1.59, -0.91, 28.69], [-3.16, 5.51, 56.91], [-3.16, -0.9, 56.56], [-3.95, -3.19, 54.64], [-3.15, 5.51, 52.85], [-3.16, -0.9, 52.1], [-3.16, 5.51, 50.28], [-3.16, -0.9, 49.53], [-3.95, -3.19, 47.74], [-3.15, 5.51, 45.95], [-3.16, -0.9, 45.2], [-3.16, 5.51, 43.38], [-3.16, -0.9, 42.62], [-3.95, -3.19, 40.83], [-3.15, 5.51, 39.05], [-3.16, -0.9, 38.29], [-3.16, 5.51, 36.47], [-3.16, -0.9, 35.73], [-3.97, -3.19, 33.92], [-3.16, 5.51, 32.1], [-3.16, -0.9, 31.66], [-2.36, 1.39, 56.91], [-3.95, 3.22, 56.56], [-4.74, 0.94, 54.64], [-2.36, 1.39, 52.85], [-3.95, 3.22, 52.1], [-2.36, 1.39, 50.28], [-3.95, 3.22, 49.53], [-4.74, 0.93, 47.74], [-2.36, 1.39, 45.95], [-3.95, 3.22, 45.2], [-2.36, 1.39, 43.38], [-3.95, 3.22, 42.62], [-4.74, 0.93, 40.83], [-2.36, 1.39, 39.05], [-3.95, 3.22, 38.29], [-2.36, 1.39, 36.47], [-3.95, 3.22, 35.73], [-4.75, 0.93, 33.91], [-2.35, 1.39, 32.1], [-3.96, 3.22, 31.66], [-6.33, 2.76, 56.91], [-6.33, -3.65, 56.56], [-0.77, -0.44, 54.64], [-6.33, 2.76, 52.85], [-6.33, -3.65, 52.1], [-6.33, 2.76, 50.28], [-6.33, -3.65, 49.53], [-0.77, -0.44, 47.74], [-6.33, 2.76, 45.95], [-6.33, -3.65, 45.2], [-6.33, 2.76, 43.38], [-6.33, -3.65, 42.62], [-0.77, -0.44, 40.83], [-6.33, 2.76, 39.05], [-6.33, -3.65, 38.29], [-6.33, 2.76, 36.47], [-6.33, -3.65, 35.74], [-0.77, -0.43, 33.92], [-6.34, 2.78, 32.1], [-6.34, -3.65, 31.45], [-5.54, -1.36, 56.91], [-7.13, 0.47, 56.56], [-1.56, 3.68, 54.64], [-5.54, -1.36, 52.85], [-7.12, 0.47, 52.1], [-5.54, -1.36, 50.28], [-7.12, 0.47, 49.53], [-1.57, 3.68, 47.74], [-5.54, -1.36, 45.95], [-7.12, 0.47, 45.2], [-5.54, -1.36, 43.38], [-7.12, 0.47, 42.62], [-1.57, 3.68, 40.83], [-5.54, -1.36, 39.05], [-7.12, 0.47, 38.29], [-5.54, -1.36, 36.47], [-7.13, 0.47, 35.73], [-1.57, 3.66, 33.92], [-5.56, -1.38, 32.1], [-7.13, 0.47, 31.65]], "relaxed_positions_A": [[-3.18, -1.83, 7.09], [-4.76, -0.92, 8.64], [-3.18, -1.83, 10.2], [-4.76, -0.92, 13.25], [-3.17, -1.83, 14.81], [-4.76, -0.92, 16.36], [-3.17, -1.83, 19.45], [-4.76, -0.92, 21.01], [-3.17, -1.83, 22.56], [-4.76, -0.92, 25.61], [-3.17, -1.83, 27.17], [-4.74, -0.9, 28.71], [-4.76, 0.92, 7.09], [-6.35, 1.83, 8.64], [-4.76, 0.92, 10.2], [-6.35, 1.83, 13.25], [-4.76, 0.92, 14.81], [-6.35, 1.83, 16.36], [-4.76, 0.92, 19.45], [-6.35, 1.83, 21.01], [-4.76, 0.92, 22.56], [-6.35, 1.84, 25.61], [-4.76, 0.92, 27.15], [-6.34, 1.81, 28.71], [-1.59, 0.92, 7.09], [-3.18, 1.83, 8.64], [-1.59, 0.92, 10.2], [-3.17, 1.83, 13.25], [-1.59, 0.92, 14.81], [-3.17, 1.83, 16.36], [-1.59, 0.92, 19.45], [-3.17, 1.83, 21.01], [-1.59, 0.92, 22.56], [-3.16, 1.84, 25.61], [-1.59, 0.92, 27.18], [-3.19, 1.84, 28.71], [-3.18, 3.67, 7.09], [-4.76, 4.58, 8.64], [-3.18, 3.67, 10.2], [-4.76, 4.58, 13.25], [-3.17, 3.67, 14.81], [-4.76, 4.58, 16.36], [-3.17, 3.67, 19.45], [-4.76, 4.58, 21.01], [-3.17, 3.67, 22.56], [-4.76, 4.58, 25.62], [-3.17, 3.67, 27.17], [-4.76, 4.58, 28.73], [-6.35, 3.67, 7.09], [-6.35, -3.67, 8.64], [-6.35, 3.67, 10.2], [-6.35, -3.67, 13.25], [-6.35, 3.67, 14.81], [-6.35, -3.67, 16.36], [-6.35, 3.67, 19.45], [-6.35, -3.67, 21.01], [-6.35, 3.67, 22.56], [-6.34, -3.66, 25.63], [-6.34, 3.66, 27.18], [-6.34, -3.66, 28.75], [-6.35, -1.83, 7.09], [-1.59, 4.58, 8.64], [-6.35, -1.83, 10.2], [-1.59, 4.58, 13.25], [-6.35, -1.83, 14.81], [-1.59, 4.58, 16.36], [-6.35, -1.83, 19.45], [-1.59, 4.58, 21.01], [-6.35, -1.83, 22.56], [-1.58, 4.58, 25.62], [-6.34, -1.83, 27.18], [-1.58, 4.58, 28.73], [-1.59, 6.42, 7.09], [-1.59, -0.92, 8.64], [-1.59, 6.42, 10.2], [-1.59, -0.92, 13.25], [-1.59, 6.42, 14.81], [-1.59, -0.92, 16.36], [-1.59, 6.42, 19.45], [-1.59, -0.92, 21.01], [-1.59, 6.42, 22.56], [-1.58, -0.91, 25.62], [-1.58, 6.41, 27.17], [-1.58, -0.91, 28.73], [-3.16, 5.52, 56.96], [-3.16, -0.9, 56.61], [-3.95, -3.19, 54.69], [-3.16, 5.51, 52.9], [-3.16, -0.9, 52.15], [-3.16, 5.51, 50.34], [-3.16, -0.9, 49.58], [-3.95, -3.19, 47.79], [-3.16, 5.51, 46.0], [-3.16, -0.9, 45.25], [-3.16, 5.51, 43.43], [-3.16, -0.9, 42.67], [-3.95, -3.19, 40.88], [-3.16, 5.51, 39.1], [-3.16, -0.9, 38.34], [-3.16, 5.51, 36.52], [-3.16, -0.9, 35.77], [-3.97, -3.19, 33.99], [-3.16, 5.51, 32.07], [-3.17, -0.9, 31.7], [-2.36, 1.39, 56.96], [-3.95, 3.22, 56.61], [-4.74, 0.94, 54.69], [-2.36, 1.39, 52.9], [-3.95, 3.22, 52.15], [-2.37, 1.39, 50.34], [-3.95, 3.22, 49.58], [-4.75, 0.93, 47.79], [-2.36, 1.39, 46.0], [-3.95, 3.22, 45.25], [-2.37, 1.39, 43.43], [-3.95, 3.22, 42.67], [-4.75, 0.93, 40.88], [-2.36, 1.39, 39.1], [-3.95, 3.22, 38.34], [-2.37, 1.39, 36.52], [-3.95, 3.23, 35.77], [-4.75, 0.93, 33.99], [-2.35, 1.38, 32.1], [-3.95, 3.21, 31.7], [-6.33, 2.77, 56.96], [-6.34, -3.65, 56.61], [-0.77, -0.44, 54.69], [-6.33, 2.76, 52.9], [-6.33, -3.65, 52.15], [-6.34, 2.76, 50.34], [-6.33, -3.65, 49.58], [-0.78, -0.44, 47.79], [-6.33, 2.77, 46.0], [-6.33, -3.65, 45.25], [-6.34, 2.76, 43.43], [-6.33, -3.65, 42.67], [-0.78, -0.44, 40.88], [-6.33, 2.77, 39.1], [-6.33, -3.65, 38.34], [-6.34, 2.76, 36.52], [-6.33, -3.65, 35.78], [-0.77, -0.43, 33.98], [-6.34, 2.78, 32.1], [-6.34, -3.65, 31.51], [-5.54, -1.36, 56.96], [-7.13, 0.47, 56.61], [-1.57, 3.69, 54.69], [-5.54, -1.36, 52.9], [-7.13, 0.47, 52.15], [-5.54, -1.36, 50.34], [-7.13, 0.48, 49.58], [-1.57, 3.68, 47.79], [-5.54, -1.36, 46.0], [-7.13, 0.47, 45.25], [-5.54, -1.36, 43.43], [-7.13, 0.48, 42.67], [-1.57, 3.68, 40.88], [-5.54, -1.36, 39.1], [-7.13, 0.47, 38.34], [-5.54, -1.36, 36.52], [-7.13, 0.48, 35.77], [-1.57, 3.67, 33.99], [-5.56, -1.38, 32.1], [-7.12, 0.48, 31.7]], "largest_force_eV_per_A": 0.025}, "run_times": ["structure search with the learned potential PET-MAD and D3 (164 atoms): 134 s on 16 vCPUs (AMD EPYC).", "r²SCAN+rVV10 potentials and edges of a bulk crystal in our DFT code, 2 runs (5 to 6 atoms): 5 to 8 s each on 16 vCPUs (Intel Xeon).", "HSE06 band edges of a bulk crystal in our DFT code, 2 runs (5 to 6 atoms): 6 to 12 s each on 16 vCPUs (AMD EPYC, Intel Xeon).", "r²SCAN+rVV10 relaxation of a slab in our DFT code, 3 runs (80 to 164 atoms): 27 to 288 s each on 16 vCPUs (AMD EPYC).", "r²SCAN+rVV10 single point of a slab in our DFT code (164 atoms): 216 s on 60 vCPUs (AMD EPYC).", "r²SCAN+rVV10 single point of a slab in our DFT code, 2 runs (80 to 84 atoms): 49 to 94 s each on 16 vCPUs (AMD EPYC)."]}